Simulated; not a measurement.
{"formula": "AgMn3Cr8S16", "space_group": "R3m", "property": "magnetic ground state among collinear orders", "method": {"name": "r²SCAN", "program": "dft", "known_error": "On metals of V to Ni other than oxides and halides in our tests, it told rightly whether a magnet has a net moment or is an antiferromagnet in 82 of 96, made strong magnets' net moments 14% too large on average, and gave moments to 13 of 22 that have no magnetic order. Its competing phases and elements may have used any of our builds. Put on one zero, their energies agreed within 0.13 meV per atom in nine of ten, but about one magnetic run in fifty ended in another state."}, "notes": ["The moments are spins alone, and a site's is that within a sphere whose radius is about 0.4 of its atom's shortest bond.", "A label such as Mn1 counts that element's sites, in the structure's order.", "The polarisation is averaged over about 0.1 eV.", "Without a U, r²SCAN can turn an insulating sulfide or selenide with moments into a metal, as r²SCAN did GaV₄S₈ in our tests, though most such metals had no gap in HSE06 either.", "r²SCAN can give a metal moments that are too large, or that the real one lacks, and can choose the wrong order."], "caution": "Some of these results are doubtful; see the notes after them.", "structure": {"cell": {"a": 7.162, "c": 35.079}, "sites": [["Ag", "3a", 0, 0, 0.0001], ["Mn", "3a", 0, 0, 0.1252], ["Mn", "3a", 0, 0, 0.5006], ["Mn", "3a", 0, 0, 0.6257], ["Cr", "3a", 0, 0, 0.3141], ["Cr", "3a", 0, 0, 0.8126], ["Cr", "9b", 0.1651, 0.8349, 0.3961], ["Cr", "9b", 0.1661, 0.8339, 0.8961], ["S", "3a", 0, 0, 0.1931], ["S", "3a", 0, 0, 0.4332], ["S", "3a", 0, 0, 0.6935], ["S", "3a", 0, 0, 0.9302], ["S", "9b", 0.1522, 0.8478, 0.2695], ["S", "9b", 0.1524, 0.8476, 0.7695], ["S", "9b", 0.181, 0.819, 0.5227], ["S", "9b", 0.1853, 0.8147, 0.0241]], "relaxed_in": "r²SCAN", "starting_structure": "a guess, made by putting other elements into another crystal's structure, and relaxing or resizing it with learned potentials"}, "values": {"magnetic_order": "ferromagnetic", "kind_of_order_is_decided_in_this_method": true, "net_moment_μB_per_formula_unit": 38.0, "magnetisation_T": 0.85, "site_moments_μB": {"Ag": -0.07, "Mn1": 4.1, "Mn2": 4.08, "Mn3": 4.11, "Cr1": 2.81, "Cr2": 2.89, "Cr3": 2.82, "Cr4": 2.85, "S1": -0.06, "S2": -0.08, "S3": -0.08, "S4": -0.11, "S5": -0.08, "S6": -0.07, "S7": -0.07, "S8": -0.12}, "spin_polarisation_at_fermi_level_percent": 100, "whole_band_gap_of_the_insulating_spin_eV": 1.74, "list_of_orders": [{"order": "parallel spins", "energy_meV_per_magnetic_atom": 0}, {"order": "spins opposed in none of the Cr1–Cr3 pairs at 3.53 Å, none of the Cr2–Cr4 pairs at 3.58 Å, none of the Cr2–Cr3 pairs at 3.59 Å, none of the Cr4–Mn2 pairs at 4.19 Å and all of the Cr3–Mn1 pairs at 4.20 Å", "energy_meV_per_magnetic_atom": 8.3}, {"order": "spins opposed in none of the Cr1–Cr3 pairs at 3.53 Å, all of the Cr2–Cr4 pairs at 3.58 Å, none of the Cr2–Cr3 pairs at 3.59 Å, all of the Cr4–Mn2 pairs at 4.19 Å and none of the Cr3–Mn1 pairs at 4.20 Å", "energy_meV_per_magnetic_atom": 8.5}, {"order": "spins opposed in all of the Cr1–Cr3 pairs at 3.53 Å, none of the Cr2–Cr4 pairs at 3.58 Å, none of the Cr2–Cr3 pairs at 3.59 Å, none of the Cr4–Mn2 pairs at 4.19 Å and none of the Cr3–Mn1 pairs at 4.20 Å", "energy_meV_per_magnetic_atom": 12.2}, {"order": "Cr opposed to Mn (spins opposed in none of the Cr1–Cr3 pairs at 3.53 Å, none of the Cr2–Cr4 pairs at 3.58 Å, none of the Cr2–Cr3 pairs at 3.59 Å, all of the Cr4–Mn2 pairs at 4.19 Å and all of the Cr3–Mn1 pairs at 4.20 Å)", "energy_meV_per_magnetic_atom": 22}]}, "ground_state": {"method": "r²SCAN", "program": "dft", "energy_above_hull_meV_per_atom": 0}, "notes_on_the_results": {"notes": ["By their coarse meshes of k-points, the list's energies can be several meV off.", "This is the lowest state found from 55 collinear starts. The list's distances and energies, per Mn or Cr atom, are from rougher runs with fewer k-points, on the structure relaxed from parallel spins. With the two compared states relaxed and with the full k-points, the best other state lies 7.0 meV per Mn or Cr atom higher. The list leaves out further states, from +8.5 up.", "The Mn ions lie on a symmetry axis and, by a rough count from the net moment, may have their d level partly filled, and no run started from a Jahn–Teller distortion that alternates from ion to ion. So r²SCAN could have missed a gap that needs such a distortion, or an order of the orbitals or charges.", "The ground state's Fermi level lies about 0.2 eV below a gap of about 1.1 eV, with 1 hole between them for every 28 atoms. It is a half-metal, with its gap in the minority spin."]}}